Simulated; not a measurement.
{"property": "how strain changes a point defect's energies", "host": "wurtzite GaN", "formula": "GaN", "defect": "an interstitial Mo", "symbol": "Mo_i", "method": "Plane-wave PAW DFT, in a supercell of 300 sites with one k-point at Γ, Gaussian smearing of 0.01 eV and no symmetry, at 0 K and without vibrations, dispersion or spin–orbit coupling. Each charge starts from its own lowest site, structure and spin, which a search of many sites, rebonded shapes and random moves had found in r²SCAN and HSE06, without strain. HSE06 relaxed the atoms to 0.005 eV/Å without strain, and to 0.01 at each strain of the series. DD-r²SCAN and r²SCAN each moved the atoms again, without strain. Each method has its own lattice and elastic constants, and its cutoff's middle is 510 eV in HSE06, 570 eV in DD-r²SCAN and 570 eV in r²SCAN. DD-r²SCAN is a dielectric-dependent global hybrid on r²SCAN, whose 18.4% of exact exchange is the inverse of r²SCAN's optical permittivity. G₀W₀ gives only the slope of the host's gap, on r²SCAN's orbitals and lattice and among 6×6×2 k-points, and warned that its gap or screening isn't converged. Each relaxed cell was searched for lower electronic states, with an open shell's net spin held. A strained one starts from the unstrained structure and magnetic order, so another form may come lower under strain. Dipoles come from the stress less the perfect supercell's, averaged over the defect's own symmetry. Charged formation energies have Kumagai and Oba's correction, with r²SCAN's static permittivity and its slope in the strain. Their dipoles take the band edge's own slope, in place of the program's estimated offset.", "known_error": "Against measurements, and as a share of their mean size, HSE06 missed the volumes of 12 dopants in Si, Ge, GaAs and diamond by 20% on average, the pressure shifts of 16 levels in Si, Ge, GaAs and InP by 19%, and the traceless dipoles of 6 defects in Si and diamond by 26%, with every clear sign right. Most of those levels' shifts are largely the band's own. No other host was checked, and so no oxide or nitride.", "definitions": "Strain and stress are positive in tension. The conventional cell's a lies along x and its b in the plane of x and y, and tensors are listed as xx, yy, zz, yz, xz and xy. The elastic dipole is minus the formation energy's slope in the strain, with the atoms' chemical potentials fixed. The relaxation volume is that energy's slope in the pressure, where 1 Å³ is 6.24 meV/GPa. It's the crystal's change of volume at a fixed number of sites. An atom's listed neighbours are only its nearest, and may leave out bonds that are over about a tenth longer. A charged defect's values depend on where its electrons go, and have the Fermi level tied to the valence band's top unless they name the conduction band. Where a strain splits either edge, dipoles and slopes take its mean, while the series takes the highest valence state and the lowest conduction one. Under biaxial strain the crystal is a film on the named plane with a free face, and under uniaxial stress a bar along the named direction with free sides, both by linear elasticity. Slopes are for the printed orientation under each equivalent plane or direction. The series takes at each sign the one that lowers the energy most, as if the defect could turn. Each charge is oriented and turned by itself, so the difference of two charges' printed slopes needn't be a level's. The values hold only for the printed form and its copies under the host's symmetry. Any form on an unlike site or along an unlike bond (basal instead of along c, or the reverse) wasn't strained, though it can lie close in energy and have slopes of the other sign.", "notes": ["By the search it can also take the charge +4, at which it wasn't strained."], "host_crystal": {"space_group": "P6_3mc", "a_b_c_Å": {"HSE06": [3.185, 3.185, 5.178], "DD-r²SCAN": [3.171, 3.171, 5.157], "r²SCAN": [3.184, 3.184, 5.184]}, "volume_per_atom_Å3": {"HSE06": 11.37, "DD-r²SCAN": 11.23, "r²SCAN": 11.38}, "bulk_modulus_GPa": {"HSE06": 199, "DD-r²SCAN": 209, "r²SCAN": 196}, "elastic_constants_in_HSE06_GPa": {"C11": 368, "C12": 134, "C13": 96, "C33": 402, "C44": 101, "C66": 117}, "band_gap_eV": {"HSE06": 3.22, "DD-r²SCAN": 3.81, "r²SCAN": 2.37}, "gap_under_pressure_meV_per_GPa": {"HSE06": 38.6, "DD-r²SCAN": 37.6, "r²SCAN": 35.7, "G₀W₀": 46.2}, "dipole_to_add_per_unit_charge_for_the_conduction_band_in_HSE06_eV": [5.9, 5.9, 11.2, 0.0, 0.0, 0.0]}, "states": [{"charge": 3, "net_spin_μB": 3, "structure_in_HSE06": {"point_group_within_0.04_Å": "m", "in_words": "One Mo lies between the sites, with 1 N at 2.04 Å, 4 N at 2.19 to 2.25 Å, 3 Ga at 2.44 to 2.48 Å, 1 N at 2.46 Å and 3 Ga at 2.69 to 2.82 Å. One Ga lies between the sites, with 1 N at 1.82 Å, 2 N at 1.98 Å, 1 Mo at 2.48 Å and 1 Ga at 2.62 Å. A site of Ga, which in the perfect crystal has 4 neighbours at a mean 1.95 Å, is empty, with 2 N at 1.96 Å and 2 N at 2.13 to 2.15 Å from its middle. The host's other largest moves are Ga by 0.32 Å and Ga by 0.32 Å. The largest moments, in μB, are 2.02 on Mo, 0.17 on N, 0.10 on N and 0.10 on N.", "nearest_atoms_Å": ["Mo -1.00 0.57 0.84", "Ga 0.58 -0.34 -0.85", "N 2.16 -1.25 -0.73", "N -1.21 -1.13 -0.61", "N 0.38 1.62 -0.61", "N 0.36 -0.21 2.14", "N -2.71 -0.23 1.92", "N -1.16 2.47 1.92", "Ga -3.04 -0.34 -0.12", "Ga -1.23 2.80 -0.12", "N -2.73 1.58 -0.58", "Ga 2.17 -1.25 -2.72", "Ga -1.17 -1.29 2.77", "Ga 0.53 1.66 2.77", "Ga -2.84 1.64 2.68"]}, "Bader_charges_and_volumes_in_HSE06": "Mo +1.47 e and 11.4 Å³; Ga +1.61 e and 9.0 Å³; the perfect host's Ga +1.69 e and 9.1 Å³; the perfect host's N -1.69 e and 13.7 Å³", "elastic_dipole_eV": {"HSE06": [26.9, 27.7, 14.9, -0.2, 0.3, 0.6], "DD-r²SCAN": [28.3, 29.1, 16.1, -0.2, 0.4, 0.7], "r²SCAN": [28.4, 29.0, 16.2, -0.2, 0.4, 0.6]}, "relaxation_volume_Å3": {"HSE06": 18.6, "DD-r²SCAN": 18.8, "r²SCAN": 20.0}, "relaxation_volume_with_the_Fermi_level_at_the_conduction_band_Å3": {"HSE06": 37.2, "DD-r²SCAN": 36.9, "r²SCAN": 37.2}, "slopes_of_the_formation_energy": {"meV_per_%_of_biaxial_strain": {"(0 0 1)": {"HSE06": -474, "DD-r²SCAN": -496, "r²SCAN": -498}}, "meV_per_%_of_strain_under_uniaxial_stress": {"[1 0 0], [0 1 0]": {"HSE06": -156, "DD-r²SCAN": -161, "r²SCAN": -164}, "[1 1 0]": {"HSE06": -171, "DD-r²SCAN": -178, "r²SCAN": -177}}}}, {"charge": 2, "net_spin_μB": 2, "structure_in_HSE06": {"point_group_within_0.04_Å": "m", "in_words": "One Mo lies between the sites, with 1 N at 2.07 Å, 5 N at 2.26 to 2.44 Å, 3 Ga at 2.31 to 2.43 Å and 3 Ga at 2.69 to 2.82 Å. One Ga has 1 N at 1.82 Å, 2 N at 2.06 Å and 1 Mo at 2.31 Å, and lies 0.69 Å from a site of Ga, which in the perfect crystal has 4 neighbours at a mean 1.95 Å. The host's other largest moves are Ga by 0.30 Å and Ga by 0.30 Å. The largest moments, in μB, are 1.39 on Mo and 0.14 on N.", "nearest_atoms_Å": ["Ga 0.78 -0.45 -0.73", "Mo -0.78 0.45 0.73", "N 2.35 -1.36 -0.81", "N 0.59 1.60 -0.72", "N -1.09 -1.31 -0.72", "N 0.55 -0.32 2.12", "N -2.55 -0.36 1.86", "N -0.96 2.39 1.86", "Ga -2.83 -0.48 -0.18", "Ga -1.00 2.69 -0.18", "N -2.52 1.46 -0.66", "Ga -1.00 -1.38 2.68", "Ga 0.70 1.55 2.68", "Ga -2.62 1.51 2.57"]}, "Bader_charges_and_volumes_in_HSE06": "Mo +1.14 e and 12.1 Å³; Ga +1.48 e and 9.8 Å³", "elastic_dipole_eV": {"HSE06": [23.4, 26.6, 15.4, -0.2, 0.3, 2.7], "DD-r²SCAN": [24.7, 28.1, 16.4, -0.2, 0.4, 2.9], "r²SCAN": [25.0, 27.8, 16.8, -0.2, 0.3, 2.5]}, "relaxation_volume_Å3": {"HSE06": 17.5, "DD-r²SCAN": 17.7, "r²SCAN": 18.9}, "relaxation_volume_with_the_Fermi_level_at_the_conduction_band_Å3": {"HSE06": 29.9, "DD-r²SCAN": 29.7, "r²SCAN": 30.4}, "slopes_of_the_formation_energy": {"meV_per_%_of_biaxial_strain": {"(0 0 1)": {"HSE06": -426, "DD-r²SCAN": -448, "r²SCAN": -449}}, "meV_per_%_of_strain_under_uniaxial_stress": {"[1 0 0], [0 1 0]": {"HSE06": -124, "DD-r²SCAN": -128, "r²SCAN": -133}, "[1 1 0]": {"HSE06": -186, "DD-r²SCAN": -195, "r²SCAN": -189}}}}, {"charge": 1, "net_spin_μB": 1, "structure_in_HSE06": {"point_group_within_0.04_Å": "3m", "in_words": "One Mo lies between the sites, with 6 N at 2.25 to 2.36 Å, 3 Ga at 2.30 to 2.31 Å and 3 Ga at 2.69 Å. The host's other largest moves are Ga by 0.31 Å, Ga by 0.31 Å and Ga by 0.31 Å. The largest moments, in μB, are 0.73 on Mo.", "nearest_atoms_Å": ["Mo 0.00 0.00 0.00", "N 1.62 -0.94 1.25", "N -1.62 -0.94 1.25", "N 0.00 1.87 1.25", "Ga 1.82 -1.05 -0.94", "Ga -1.82 -1.05 -0.94", "Ga 0.00 2.10 -0.94", "N 1.64 0.94 -1.42", "N -1.64 0.94 -1.42", "N 0.00 -1.89 -1.42", "Ga 0.00 -1.92 1.88", "Ga 1.66 0.96 1.88", "Ga -1.66 0.96 1.88"]}, "Bader_charges_and_volumes_in_HSE06": "Mo +0.75 e and 12.5 Å³", "elastic_dipole_eV": {"HSE06": [24.9, 24.9, 14.4, 0.0, 0.0, 0.0], "DD-r²SCAN": [26.4, 26.4, 15.4, 0.0, 0.0, 0.0], "r²SCAN": [25.5, 25.5, 17.9, 0.0, 0.0, 0.0]}, "relaxation_volume_Å3": {"HSE06": 17.2, "DD-r²SCAN": 17.4, "r²SCAN": 18.8}, "relaxation_volume_with_the_Fermi_level_at_the_conduction_band_Å3": {"HSE06": 23.4, "DD-r²SCAN": 23.4, "r²SCAN": 24.5}, "slopes_of_the_formation_energy": {"meV_per_%_of_biaxial_strain": {"(0 0 1)": {"HSE06": -430, "DD-r²SCAN": -453, "r²SCAN": -427}}, "meV_per_%_of_strain_under_uniaxial_stress": {"[1 0 0], [1 1 0], [0 1 0]": {"HSE06": -146, "DD-r²SCAN": -152, "r²SCAN": -144}}}}], "levels": [{"transition": "(+3/+2)", "above_the_valence_band_eV": {"HSE06": 1.54, "DD-r²SCAN": 1.81, "r²SCAN": 1.01}, "growth_of_its_distance_from_the_valence_band_meV_per_GPa": {"HSE06": -7, "DD-r²SCAN": -7, "r²SCAN": -7}, "growth_of_its_distance_from_the_conduction_band_meV_per_GPa": {"HSE06": 46, "DD-r²SCAN": 44, "r²SCAN": 42}}, {"transition": "(+2/+1)", "above_the_valence_band_eV": {"HSE06": 2.42, "DD-r²SCAN": 2.69, "r²SCAN": 1.89}, "growth_of_its_distance_from_the_valence_band_meV_per_GPa": {"HSE06": -2, "DD-r²SCAN": -2, "r²SCAN": -1}, "growth_of_its_distance_from_the_conduction_band_meV_per_GPa": {"HSE06": 40, "DD-r²SCAN": 39, "r²SCAN": 37}}], "agreement_of_the_methods": "Each of the defect's volumes and slopes has 3 methods. Of the 17 that aren't close to zero, they agree on every sign, and their range is a median 5% of the largest size. They agree on the order of the charges' volumes.", "series_in_HSE06": {"hydrostatic_pressure": {"volume_change_%": [-1.5, 0.0, 1.5], "pressure_GPa": [3.09, 0.0, -2.88], "band_gap_eV": [3.341, 3.225, 3.11], "charge_+3": {"change_in_formation_energy_meV": [351, 0, -338], "the_same_at_the_conduction_band_meV": [699, 0, -683], "mean_distance_from_Mo_to_its_5_nearest_N_Å": [2.172, 2.181, 2.19]}, "charge_+2": {"change_in_formation_energy_meV": [331, 0, -318], "the_same_at_the_conduction_band_meV": [563, 0, -548], "mean_distance_from_Mo_to_its_5_nearest_N_Å": [2.228, 2.238, 2.247]}, "charge_+1": {"change_in_formation_energy_meV": [326, 0, -316], "the_same_at_the_conduction_band_meV": [442, 0, -431], "mean_distance_from_Mo_to_its_6_nearest_N_Å": [2.292, 2.305, 2.319]}, "(+3/+2)_above_the_valence_band_eV": [1.525, 1.544, 1.564], "(+2/+1)_above_the_valence_band_eV": [2.409, 2.415, 2.418]}, "biaxial_strain_on_(0 0 1)": {"strain_%": [-2.0, -1.0, 0.0, 1.0, 2.0], "stress_GPa": [-9.77, -4.71, 0.0, 4.37, 8.4], "volume_change_per_unit_strain": 1.52, "band_gap_eV": [3.321, 3.282, 3.225, 3.094, 2.944], "rise_of_the_valence_top_beyond_its_mean_slope_meV": [15, 4, 0, 62, 137], "charge_+3": {"change_in_formation_energy_meV": [998, 487, 0, -286, -532], "the_same_at_the_conduction_band_meV": [1287, 658, 0, -679, -1375], "mean_distance_from_Mo_to_its_5_nearest_N_Å": [2.165, 2.173, 2.181, 2.189, 2.197]}, "charge_+2": {"change_in_formation_energy_meV": [874, 432, 0, -307, -595], "the_same_at_the_conduction_band_meV": [1066, 546, 0, -569, -1157], "mean_distance_from_Mo_to_its_5_nearest_N_Å": [2.219, 2.228, 2.238, 2.248, 2.258]}, "charge_+1": {"change_in_formation_energy_meV": [820, 422, 0, -372, -734], "the_same_at_the_conduction_band_meV": [916, 479, 0, -503, -1015], "mean_distance_from_Mo_to_its_6_nearest_N_Å": [2.304, 2.303, 2.305, 2.313, 2.323]}, "(+3/+2)_above_the_valence_band_eV": [1.42, 1.49, 1.544, 1.523, 1.48], "(+2/+1)_above_the_valence_band_eV": [2.361, 2.405, 2.415, 2.35, 2.277]}, "uniaxial_stress_along_[1 0 0]_unless_another_is_named": {"strain_%": [-1.0, 0.0, 1.0], "stress_GPa": [-3.15, 0.0, 3.02], "volume_change_per_unit_strain": 0.52, "band_gap_eV": [3.206, 3.225, 3.166], "rise_of_the_valence_top_beyond_its_mean_slope_meV": [39, 0, 36], "charge_+3": {"direction": ["[1 0 0]", null, "[1 1 0]"], "change_in_formation_energy_meV": [272, 0, -65], "the_same_at_the_conduction_band_meV": [215, 0, -242], "mean_distance_from_Mo_to_its_5_nearest_N_Å": [2.18, 2.181, 2.187]}, "charge_+2": {"direction": ["[1 0 0]", null, "[1 1 0]"], "change_in_formation_energy_meV": [201, 0, -119], "the_same_at_the_conduction_band_meV": [163, 0, -237], "mean_distance_from_Mo_to_its_5_nearest_N_Å": [2.237, 2.238, 2.245]}, "charge_+1": {"change_in_formation_energy_meV": [181, 0, -113], "the_same_at_the_conduction_band_meV": [162, 0, -172], "mean_distance_from_Mo_to_its_6_nearest_N_Å": [2.304, 2.305, 2.308]}, "(+3/+2)_above_the_valence_band_eV": [1.473, 1.544, 1.49], "(+2/+1)_above_the_valence_band_eV": [2.395, 2.415, 2.421]}}, "run_times": ["HSE06 relaxation and search for lower states of the perfect supercell, in the DFT code (300 atoms): 44 s on one H100.", "HSE06 relaxation and search for lower states, in the DFT code, 3 runs (301 atoms): 1,516 to 2,466 s each on 32 vCPUs (AMD EPYC 9755).", "HSE06 relaxations and searches for lower states under strain of the perfect supercell, in the DFT code, 4 runs (300 atoms): 83 to 145 s each on one H200.", "HSE06 relaxations and searches for lower states under strain, in the DFT code, 3 runs (301 atoms): 6,992 to 13,292 s each on 32 vCPUs (Intel Xeon).", "DD-r²SCAN relaxation and search for lower states of the perfect supercell, in the DFT code (300 atoms): 58 s on one H200.", "DD-r²SCAN relaxation and search for lower states, in the DFT code, 3 runs (301 atoms): 60 to 83 s each on one H100.", "r²SCAN relaxation and search for lower states of the perfect supercell, in the DFT code (300 atoms): 103 s on 32 vCPUs (AMD EPYC).", "r²SCAN relaxation and search for lower states, in the DFT code, 3 runs (301 atoms): 204 to 545 s each on 32 vCPUs (Intel Xeon)."]}